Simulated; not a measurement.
{"material": "Cmc2₁ Sr₂Nb₂O₇(010) on P-4m2 AlInP₂(100) [zincblende (110)]", "family": "junctions of semiconductors and insulators", "design": {"substrate": "AlInP2", "film": "Sr2Nb2O7", "fit": 1}, "method": "One abrupt interface between two stoichiometric slabs in vacuum, at 0 K, with the film strained to the substrate. Indices are on the axes of each space group's standard setting. Each crystal was relaxed beforehand in r²SCAN+rVV10 in VASP. The learned potential PET-MAD ranked its faces and endings, and with D3 chose the arrangement, and but for magnetic metals and some other magnets set the film's thinning and inner displacements and each slab's far face, which DFT holds as they are. r²SCAN+rVV10 in our DFT code (PAW, 480 eV, dipole correction) relaxed up to 6 Å on each side of the interface, and the same atoms of each slab alone, for up to three pairs of endings. The values are those of the pair with the highest work of separation less the cost of its two cuts, which is the potential's less what the bare slabs gain in DFT. Band edges are those of the unstrained bulk crystals in HSE06, plus any spin–orbit shift from r²SCAN in VASP, lined up by the atoms' potentials in each slab's middle, and followed to the interface along any field there.", "check_against_measurements": {"summary": "The valence offsets were compared with published measurements on 103 pairs, whatever face was measured, and the conduction offsets on 40, many of them derived from measured gaps. They were 0.91 and 0.93 eV off (root mean square). Half of the valence offsets were within 0.38 eV, but 19 missed by over 1 eV, and the worst by 3.9 eV. Sorted afterwards, those with a face that is said to be made neutral by a partly filled plane, or with a warning of a field, did no better than predicting no change, and those with a gap of over 6 eV were about 1.2 eV off. The work and the dipole are unchecked. About a fifth of the library was added after this comparison: most of its magnets, ordered alloys and semimetals, every crystal of over 24 atoms, and those with Pr, Nd or a noble gas.", "properties": {"valence offset": {"bar": "missed, with a mean error in a change of 0.92 eV, against a bar of 0.35 and 1.76 for predicting no change", "least_change_taken_as_resolved": "0.95 eV"}, "conduction offset": {"bar": "missed, with a mean error in a change of 0.70 eV, against a bar of 0.35 and 1.42 for predicting no change", "least_change_taken_as_resolved": "0.95 eV"}}}, "known_limit": "Our DFT code often warns that a k-mesh, which is shifted off Γ, lacks the crystal's symmetry. For 107 bulk crystals with that warning, the HSE06 gaps were within 0.1 eV of VASP's. Its effect on the slabs is untested.", "warnings": ["Under this face, AlInP₂'s ordered cell has planes with unlike shares of In and Al, where a random alloy's are alike. So its bare levels and the values belong to this ordering and ending, and needn't be the alloy's.", "AlInP₂ is a small ordered cell, which stands for a crystal whose mixed atoms are usually disordered. Its gap and band edges may differ from a random one's by a few tenths of an eV.", "Nothing tests how far the two crystals would react in time, or whether this interface could be grown. Other faces, endings or oxygen contents can give very different values."], "caution": "Some of these results are doubtful; see the notes after them.", "substrate": {"formula": "AlInP2", "space_group": "P-4m2", "lattice_lengths_A": [4.0, 4.0, 5.688], "face": "(100)", "cells_in_the_ending": 1, "outer_planes_before_relaxing": "AlP, InP at 2.0 Å", "on_the_relaxed_bare_face": "each element's outermost atom lies at a depth of 0.0 Å for P, 0.7 Å for Al and 2.1 Å for In", "hse06_gap_eV": 2.19, "r2scan_rvv10_gap_without_spin_orbit_coupling_eV": 1.84, "spin_orbit_coupling_included": true, "bare_ionisation_energy_eV": 5.96, "bare_electron_affinity_eV": 3.77}, "film": {"formula": "Sr2Nb2O7", "space_group": "Cmc2_1", "lattice_lengths_A": [3.961, 26.652, 5.713], "face": "(010)", "cells_in_the_ending": 1, "outer_planes_before_relaxing": "SrO, O at 0.4 Å, Nb at 1.4 Å, O at 1.7 Å", "on_the_relaxed_bare_face": "each element's outermost atom lies at a depth of 0.0 Å for O, 0.7 Å for Sr and 1.3 Å for Nb", "note": "The lattice lengths are the unstrained crystal's, and the bare levels the strained film's.", "hse06_gap_eV": 4.05, "r2scan_rvv10_gap_without_spin_orbit_coupling_eV": 3.18, "spin_orbit_coupling_included": true, "bare_ionisation_energy_eV": 7.66, "bare_electron_affinity_eV": 3.61}, "fit": "1 cell of Sr₂Nb₂O₇(010) on 1 of AlInP₂(100), with [100] along [010], in 22.7 Å² and 64 atoms; the film is strained by +1.0% and −0.4% in the plane and −0.1% along its normal", "values": {"valence_offset_eV": -3.72, "conduction_offset_eV": -1.85, "work_of_separation_J_per_m2": 1.25, "shortest_distance_across_A": 1.88, "interface_dipole_eV": -2.02, "alignment": "staggered (type II), with the lower conduction edge in Sr₂Nb₂O₇ and the higher valence edge in AlInP₂"}, "standard_errors": {"valence_offset_eV": 0.2, "conduction_offset_eV": 0.2, "interface_dipole_eV": 0.2}, "definitions": {"valence_offset_eV": "The film's valence edge less the substrate's.", "conduction_offset_eV": "The film's conduction edge less the substrate's.", "work_of_separation_J_per_m2": "The energy to part the interface into two relaxed slabs, with the film still strained.", "shortest_distance_across_A": "The shortest distance between an atom of the substrate and one of the film.", "interface_dipole_eV": "How far joining raises the film's levels against the substrate's, from where a common vacuum level puts them.", "standard_errors": "Rough allowances for tied endings, a field in a slab, charge in r²SCAN's bands or a semimetal's gap on the k-mesh. They aren't statistical, and leave out the method's own error."}, "search": ["the learned potential PET-MAD, with D3's dispersion, relaxed 32 placings of 2 pairs of endings, and has a work of separation of 1.31 J/m² for this one", "AlInP₂ ends, before relaxing and in one cell of its face, in AlP, InP at 2.0 Å", "Sr₂Nb₂O₇ ends, before relaxing and in one cell of its face, in SrO, O at 0.4 Å, Nb at 1.4 Å, O at 1.7 Å", "AlInP₂'s indices are on its ordered cell's axes, and its (100) is the (110) face of its parent zincblende"], "other_endings": ["in the same DFT with AlInP₂ ending in InP, AlP at 2.0 Å, which ranks 0.33 J/m² behind: valence offset −3.26 eV, conduction offset −1.40 eV, dipole −1.38 eV and work of separation 0.93 J/m², with a bare ionisation energy of 5.78 eV for AlInP₂ and O–In nearest across (its joined cell's furthest atom, of O, moved 0.32 Å)"], "bonding": "shortest distance across 1.88 Å (O–Al, the film's atom first); contacts within 1.17 times their covalent radii and 0.7 Å of both atoms' shortest: O–Al 4.4 per nm² at 1.88 Å, Sr–P 4.4 per nm² at 2.99 Å", "structure": {"cell_A": [[4.0, 0.0, 0.0], [0.0, 5.688, 0.0], [0.0, 0.0, 60.48]], "symbols": "In P Al P In P Al P In P Al P In P Al P In P Al P O Sr O Nb O O O Nb Sr O O O O Sr Nb O O O Nb O Sr O O Sr O Nb O O O Nb Sr O O O O Sr Nb O O O Nb O Sr O", "substrate_atoms": 20, "positions_from_the_learned_potential_A": [[3.99, 5.27, 8.52], [1.99, 3.94, 7.94], [2.0, 2.82, 10.03], [4.0, 1.53, 10.08], [0.0, 5.67, 12.12], [2.0, 4.11, 12.07], [2.0, 2.84, 14.08], [0.0, 1.55, 14.08], [0.0, 0.0, 16.08], [2.0, 4.14, 16.08], [2.0, 2.84, 18.08], [0.0, 1.55, 18.08], [0.0, 0.0, 20.08], [2.0, 4.14, 20.08], [1.99, 2.85, 22.1], [3.99, 1.56, 22.06], [3.99, 0.01, 24.08], [1.99, 4.15, 24.08], [1.99, 2.72, 26.01], [3.99, 1.49, 26.08], [3.99, 0.86, 52.54], [1.99, 2.22, 51.86], [3.99, 3.68, 52.16], [3.99, 5.25, 51.27], [1.99, 5.45, 50.9], [3.99, 1.56, 49.87], [3.98, 4.41, 49.31], [4.0, 2.67, 48.41], [1.99, 5.52, 48.27], [1.99, 2.79, 48.19], [3.98, 1.22, 47.09], [3.99, 4.07, 46.65], [1.99, 5.64, 45.55], [1.98, 2.67, 45.48], [3.98, 5.49, 45.31], [3.99, 1.57, 44.41], [3.98, 4.37, 43.87], [1.98, 2.68, 42.83], [3.98, 2.47, 42.54], [3.98, 0.97, 41.53], [1.99, 5.1, 41.37], [3.99, 3.68, 41.12], [1.99, 0.83, 39.29], [3.98, 2.25, 39.05], [1.99, 3.81, 38.88], [1.98, 5.31, 37.87], [3.98, 5.52, 37.58], [1.98, 1.53, 36.55], [1.98, 4.41, 36.0], [1.98, 2.65, 35.11], [3.98, 5.51, 34.93], [3.98, 2.79, 34.86], [1.98, 1.22, 33.77], [1.99, 4.07, 33.33], [3.99, 5.63, 32.21], [3.99, 2.68, 32.22], [2.0, 5.5, 32.01], [1.99, 1.63, 31.17], [1.99, 4.4, 30.53], [3.99, 2.7, 29.52], [2.03, 2.41, 29.3], [2.01, 0.8, 28.58], [0.01, 5.05, 28.29], [1.99, 3.55, 27.66]], "relaxed_positions_A": [[3.99, 5.27, 8.52], [1.99, 3.94, 7.94], [2.0, 2.82, 10.03], [4.0, 1.53, 10.08], [0.0, 5.67, 12.12], [2.0, 4.11, 12.07], [2.0, 2.84, 14.08], [0.0, 1.55, 14.08], [0.0, 0.0, 16.08], [2.0, 4.14, 16.08], [2.0, 2.84, 18.08], [0.0, 1.55, 18.08], [0.0, 0.0, 20.08], [2.0, 4.14, 20.08], [2.0, 2.85, 22.1], [4.0, 1.56, 22.07], [4.0, 0.01, 24.06], [2.0, 4.15, 24.1], [2.0, 2.7, 26.0], [4.0, 1.47, 26.1], [4.0, 0.87, 52.6], [2.0, 2.23, 51.91], [4.0, 3.7, 52.21], [4.0, 5.26, 51.32], [2.0, 5.46, 50.96], [4.0, 1.57, 49.93], [3.99, 4.42, 49.36], [4.01, 2.68, 48.47], [2.0, 5.54, 48.32], [2.0, 2.8, 48.24], [3.99, 1.23, 47.14], [4.0, 4.08, 46.7], [2.0, 5.65, 45.6], [1.99, 2.68, 45.53], [3.99, 5.5, 45.36], [3.99, 1.58, 44.47], [3.99, 4.38, 43.92], [1.99, 2.69, 42.88], [3.99, 2.48, 42.59], [3.99, 0.98, 41.58], [1.99, 5.11, 41.42], [4.0, 3.69, 41.18], [2.0, 0.84, 39.34], [3.99, 2.26, 39.1], [1.99, 3.82, 38.93], [1.99, 5.32, 37.93], [3.99, 5.53, 37.64], [1.99, 1.55, 36.6], [1.99, 4.42, 36.06], [1.99, 2.66, 35.16], [3.99, 5.52, 34.99], [3.99, 2.81, 34.91], [1.99, 1.23, 33.83], [2.0, 4.08, 33.38], [4.0, 5.64, 32.28], [3.99, 2.7, 32.24], [1.99, 5.51, 32.05], [2.0, 1.62, 31.2], [1.99, 4.38, 30.6], [4.0, 2.7, 29.57], [2.0, 2.41, 29.31], [2.0, 0.78, 28.63], [-0.0, 5.06, 28.23], [2.0, 3.52, 27.69]], "largest_force_eV_per_A": 0.054}, "notes_on_the_results": {"warnings": ["In r²SCAN's narrower gaps the two crystals' bands overlap, so charge that passes between them may make the offsets too small."]}, "run_times": ["structure search with the learned potential PET-MAD and D3 (64 atoms): 225 s on 16 vCPUs (AMD EPYC).", "r²SCAN+rVV10 potentials and edges of a bulk crystal in our DFT code, 2 runs (4 to 22 atoms): 5 to 8 s each on 16 vCPUs (AMD EPYC).", "HSE06 band edges of a bulk crystal in our DFT code (4 atoms): 7 s on 16 vCPUs (AMD EPYC).", "HSE06 band edges of a bulk crystal in our DFT code (22 atoms): 18 s on 60 vCPUs (AMD EPYC).", "r²SCAN+rVV10 relaxation of a slab in our DFT code, 5 runs (20 to 64 atoms): 20 to 181 s each on 16 vCPUs (AMD EPYC).", "r²SCAN+rVV10 single point of a slab in our DFT code, 5 runs (20 to 64 atoms): 7 to 49 s each on 16 vCPUs (AMD EPYC)."]}